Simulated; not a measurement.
{"subject": "Segregation of Cl to the Σ7 (0001) twist boundary of Ru (hcp)", "series": ["Guests at the Σ7 (0001) twist boundary of Ru (hcp), in which the guest changes", "Cl at the grain boundaries of Ru (hcp), in which the boundary changes", "Cl at the Σ7 (0001) twist boundary of hcp metals, in which the host changes"], "method": "Plane-wave PAW r²SCAN, at a cutoff of 450 eV, with no spin–orbit coupling, zero-point energy or entropy. The periodic cell has 252 sites and one guest for every 1.33 nm² of the boundary, 12.4 Å from its images. Its size is fixed, and its second boundary, whose atoms are held, is 12.9 Å away. The learned potential PET-MAD proposed forms at the boundary from 55 starts. r²SCAN relaxed 8 of those forms, mostly the likeliest to be lowest. The perfect crystal, in a cell of 96 sites, was searched likewise. The starts had the guest both on sites and in holes, and an atom that it replaces goes to the perfect crystal. A guest beside a vacancy wasn't tried, and a large one may lie lower there. Relaxations ran to 0.015 eV/Å, looser than the program's default, on 4 k-points with a Gaussian smearing of 0.25 eV. Each energy is a single point on 20 k-points, at a smearing of 0.15 eV, with a search for lower electronic states, extrapolated to no smearing. In those the program solves a few k-points and interpolates to the rest, which isn't its default, and the search's trials take a coarser mesh. The other cells' meshes are about as dense. The other methods are such single points on r²SCAN's lowest structures, scaled to their own volume of Ru: PBEsol (390 eV, lengths × 0.9954) and RPBE (390 eV, lengths × 1.0116). Neighbours are an element's atoms up to 1.25 times as far as its nearest. A segregation energy is a form's energy less that of the guest's lowest form in the perfect crystal, so a negative one means that the boundary binds it. Whether the guest would dissolve or precipitate isn't tested.", "known_errors": "In our tests on 14 cases in metals, twice the area moved the lowest segregation energy by 0.04 eV on average (6% of the mean size, and at most 0.20 eV), and the change in the work of separation by 0.05 eV on average (5% of the mean size, and at most 0.39 eV). Harder searches on other potentials found a form over 0.05 eV lower, in the bulk or at the boundary, in none of 40 random cases, and on the faces in 1 of 40.", "lab_check": "This sort missed its lab check, of segregation energies in metals. Differences between guests' enthalpies in one metal were off by 0.43 eV, or 139% of their measured size. The median of three of our higher-energy boundaries stood for a polycrystal. Ours is the lowest site's energy at 0 K, while a measurement is made hot, and averages over many sites.", "clean_boundary": {"method": "r²SCAN", "crystal": "hcp", "sigma": 7, "disorientation_deg": 21.79, "energy_J_m2": 1.159, "excess_volume_A": 0.14, "work_of_separation_J_m2": 4.52, "roomiest_hole_radius_A": 1.98, "roomiest_hole_radius_in_the_bulk_A": 1.89, "repeat_in_coincidence_cells": 1, "found_by": "A search of 5,149 trials on interatomic potentials, ranked by the learned PET-MAD, varied the grains' slide, the boundary's number of atoms and its repeat, at the crystal's composition. r²SCAN relaxed the lowest candidates, and this is the lowest of those that ended soundly, or the simplest that ties with it. Another form lies within 3% of its energy."}, "in_the_perfect_crystal": [{"form": "in place of Ru", "r²SCAN": {"site_without_the_guest": {"neighbours": "12 Ru at a mean 2.67 Å", "Voronoi_volume_A3": 13.5}, "guest_off_that_site_A": 0.53, "guest_to_neighbours_A": {"Ru": [2.31, 2.31, 2.31, 2.82, 2.82, 2.82, 2.82, 2.83, 2.83]}, "guest_Voronoi_volume_A3": 14.2, "largest_move_of_the_host_A": 0.08, "guest_Bader_charge_e": -0.48}}], "at_the_boundary": [{"form": "in place of Ru, 1.2 Å from the plane (the roomiest site)", "such_places_per_nm2": 13.54, "r²SCAN": {"site_without_the_guest": {"neighbours": "10 Ru at a mean 2.65 Å", "Voronoi_volume_A3": 14.1}, "guest_off_that_site_A": 0.38, "guest_to_neighbours_A": {"Ru": [2.39, 2.4, 2.45, 2.53, 2.54, 2.83, 2.93]}, "guest_Voronoi_volume_A3": 14.6, "largest_move_of_the_host_A": 0.16, "guest_Bader_charge_e": -0.53, "segregation_energy_eV": -1.3}}, {"form": "in place of Ru, 1.2 Å from the plane", "such_places_per_nm2": 13.54, "r²SCAN": {"site_without_the_guest": {"neighbours": "12 Ru at a mean 2.71 Å", "Voronoi_volume_A3": 14.0}, "guest_off_that_site_A": 0.5, "guest_to_neighbours_A": {"Ru": [2.38, 2.4, 2.44, 2.55, 2.71, 2.72]}, "guest_Voronoi_volume_A3": 14.8, "largest_move_of_the_host_A": 0.16, "guest_Bader_charge_e": -0.52, "segregation_energy_eV": -0.85}}, {"form": "in place of Ru, 0.7 Å from the plane", "such_places_per_nm2": 4.51, "r²SCAN": {"site_without_the_guest": {"neighbours": "12 Ru at a mean 2.69 Å", "Voronoi_volume_A3": 13.8}, "guest_off_that_site_A": 0.67, "guest_to_neighbours_A": {"Ru": [2.33, 2.36, 2.41, 2.47, 2.82, 2.82, 2.85]}, "guest_Voronoi_volume_A3": 14.6, "largest_move_of_the_host_A": 0.13, "guest_Bader_charge_e": -0.52, "segregation_energy_eV": -0.46}}, {"form": "in place of Ru, 3.3 Å from the plane (the tightest site)", "such_places_per_nm2": 4.51, "r²SCAN": {"site_without_the_guest": {"neighbours": "12 Ru at a mean 2.66 Å", "Voronoi_volume_A3": 13.3}, "guest_off_that_site_A": 0.5, "guest_to_neighbours_A": {"Ru": [2.3, 2.3, 2.3, 2.8, 2.8, 2.8, 2.81, 2.81, 2.82]}, "guest_Voronoi_volume_A3": 13.9, "largest_move_of_the_host_A": 0.09, "guest_Bader_charge_e": -0.49, "segregation_energy_eV": -0.26}}, {"form": "in place of Ru, 2.6 Å from the plane", "such_places_per_nm2": 13.54, "r²SCAN": {"site_without_the_guest": {"neighbours": "12 Ru at a mean 2.67 Å", "Voronoi_volume_A3": 13.4}, "guest_off_that_site_A": 0.66, "guest_to_neighbours_A": {"Ru": [2.26, 2.29, 2.3, 2.65, 2.7, 2.8]}, "guest_Voronoi_volume_A3": 14.1, "largest_move_of_the_host_A": 0.22, "guest_Bader_charge_e": -0.48, "segregation_energy_eV": -0.17}}, {"form": "in place of Ru, 2.6 Å from the plane", "such_places_per_nm2": 13.54, "r²SCAN": {"site_without_the_guest": {"neighbours": "12 Ru at a mean 2.66 Å", "Voronoi_volume_A3": 13.4}, "guest_off_that_site_A": 0.65, "guest_to_neighbours_A": {"Ru": [2.27, 2.28, 2.37, 2.74, 2.74, 2.81]}, "guest_Voronoi_volume_A3": 14.2, "largest_move_of_the_host_A": 0.18, "guest_Bader_charge_e": -0.48, "segregation_energy_eV": -0.09}}], "lowest_form": {"segregation_energy_eV": {"r²SCAN": -1.3, "PBEsol": -1.25, "RPBE": -1.17}, "agreement": "The methods agree on the sign. In r²SCAN, PBEsol and RPBE the boundary binds the guest. They span 0.13 eV, or 10% of the largest."}, "cohesion": {"method": "The cell is parted at the weakest cut that was found for the clean boundary (others may be as weak) by 13 Å of vacuum, with a dipole correction, and relaxed. The change in the work of separation is the guest's energy on the faces less that in its lowest form at the boundary (Rice and Wang's measure), so a positive one strengthens it and a negative one embrittles it. This is ideal brittle parting, with no plasticity, and it matters only as far as the guest gathers there. r²SCAN relaxed 6 of the potential's forms on the faces.", "lab_check": "This sort passed its lab check, of the sign of a guest's effect on cohesion in metals. Most of those measurements are loose, and the size of the change is unchecked.", "with_the_guest_in_its_lowest_form_on_or_just_under_either_face": {"form": "added, 1.9 Å beyond the outermost plane of a face", "r²SCAN": {"guest_to_neighbours_A": {"Ru": [2.49, 2.49, 2.49]}, "largest_move_of_the_host_A": 0.05, "guest_Bader_charge_e": -0.49, "change_in_work_function_eV": -0.02, "segregation_energy_eV": -6.37}, "change_in_work_of_separation_eV_per_guest": {"r²SCAN": -5.07, "PBEsol": -4.88, "RPBE": -4.89}, "at_this_coverage": {"r²SCAN": {"J_m2": -0.61, "percent_of_the_clean_work": -13.5}}, "agreement": "The methods agree on the sign. In r²SCAN, PBEsol and RPBE it lowers the work of separation of the boundary. They span 0.19 eV, or 4% of the largest."}, "with_the_guest_left_where_that_cut_finds_it": {"form": "1.9 Å beyond the outermost plane of a face, with one Ru site left empty 2.5 Å away", "r²SCAN": {"site_without_the_guest": {"neighbours": "9 Ru at a mean 2.66 Å"}, "guest_off_that_site_A": 2.48, "guest_to_neighbours_A": {"Ru": [2.4, 2.4]}, "largest_move_of_the_host_A": 0.08, "guest_Bader_charge_e": -0.51, "change_in_work_function_eV": 0.0, "segregation_energy_eV": -4.78}, "change_in_work_of_separation_eV_per_guest": {"r²SCAN": -3.48, "PBEsol": -3.09, "RPBE": -3.47}, "at_this_coverage": {"r²SCAN": {"J_m2": -0.42, "percent_of_the_clean_work": -9.3}}, "agreement": "The methods agree on the sign. In r²SCAN, PBEsol and RPBE it lowers the work of this parting, which isn't the easiest. They span 0.39 eV, or 11% of the largest."}}, "structure": {"about": "The lowest form at the boundary, relaxed in r²SCAN, in Å, from the guest outwards. The boundary is normal to z.", "cell": [[12.392, 0.0, 0.0], [-6.196, 10.732, 0.0], [0.0, 0.0, 25.844]], "atoms": "Cl 0.00 0.00 0.00; Ru -1.43 -1.91 0.17; Ru -2.26 0.79 0.11; Ru 0.15 -1.33 -2.06; Ru -0.76 1.28 -2.05; Ru 0.96 0.21 2.35; Ru 1.38 -2.46 0.10; Ru 1.93 0.73 -2.09; Ru -0.45 2.96 0.10; Ru -1.75 -0.30 2.45; Ru 3.12 -0.29 0.05; Ru 2.29 2.23 0.04; Ru -2.51 -0.79 -2.03; Ru 0.04 -2.37 2.37; Ru -0.91 2.20 2.41; Ru 2.77 -1.82 -2.07; Ru 1.03 3.27 -2.01; Ru 2.72 -1.83 2.30; Ru 1.78 2.83 2.38; Ru 0.41 0.23 -4.16; Ru -3.97 -1.38 0.04; Ru -1.65 -3.35 -2.04; Ru -0.43 -4.33 0.02; Ru 3.59 0.75 2.36; Ru -3.42 1.75 -2.08; Ru 1.03 -3.87 -2.06; Ru -2.62 -2.84 2.39; Ru -3.49 1.74 2.33; Ru -3.15 3.29 0.06; Ru -0.53 0.71 4.48; Ru -1.65 3.80 -2.03; Ru -1.36 -1.82 -4.15; Ru -2.24 0.74 -4.17; Ru 1.23 -1.32 4.45; Ru 3.99 -2.81 0.07; Ru 1.30 -2.33 -4.17; Ru -3.12 -3.87 0.05; Ru 1.31 4.82 0.06; Ru 4.56 0.23 -2.05; Ru -4.87 1.23 0.07; Ru -0.47 2.78 -4.17; Ru 3.68 2.79 -2.06; Ru 2.11 1.24 4.43; Ru -4.41 -0.74 2.40; Ru -1.42 -1.84 4.53; Ru 4.84 1.76 0.12; Ru 3.08 -0.29 -4.18; Ru 2.19 2.27 -4.19; Ru 1.80 -4.33 2.41; Ru 0.04 4.80 2.37; Ru 2.23 -4.91 0.01; Ru -1.35 5.32 0.11; Ru -3.20 0.22 4.49; Ru -5.16 -0.29 -2.04; Ru -4.31 -2.86 -2.04; Ru 0.33 3.28 4.48; Ru -0.89 -4.95 2.40; Ru -2.62 4.33 2.38; Ru -2.32 2.78 4.48; Ru 5.74 -0.73 0.02; Ru 0.33 -3.87 4.47; Ru -4.00 -1.31 -4.17; Ru 3.88 -0.80 4.47; Ru 5.31 -1.38 2.40; Ru 3.68 -4.36 -2.05; Ru -0.47 -4.38 -4.18; Ru -3.13 3.29 -4.16; Ru 5.43 -2.32 -2.05; Ru 3.01 -3.35 4.47; Ru 2.78 5.33 -2.09; Ru 4.48 -3.87 2.38; Ru 2.71 5.32 2.31; Ru 3.95 -2.84 -4.16; Ru -4.31 4.29 -2.04; Ru 0.11 -1.31 -6.32; Ru -0.78 1.25 -6.31; Ru -4.07 -2.32 4.48; Ru -3.13 -3.87 -4.17; Ru 1.30 4.82 -4.16; Ru -4.89 1.25 -4.16; Ru 3.01 3.79 4.47; Ru 4.84 1.76 -4.15; Ru 1.88 0.73 -6.31; Ru 0.95 0.21 6.61; Ru -2.32 -4.38 4.48; Ru -6.15 1.22 2.37; Ru -6.07 2.26 -2.05; Ru 4.77 1.75 4.51; Ru 2.19 -4.89 -4.18; Ru -1.71 -0.30 6.61; Ru -2.54 -0.80 -6.31; Ru -5.20 3.78 2.42; Ru -1.36 5.33 -4.15; Ru -5.83 3.79 0.03; Ru 0.07 -2.34 6.60; Ru -0.83 2.25 6.61; Ru -4.97 2.25 4.48; Ru -1.42 5.32 4.51; Ru 5.73 -0.79 -4.18; Ru 2.77 -1.82 -6.33; Ru 1.00 3.29 -6.30; Ru 2.71 -1.83 6.57; Ru -1.66 -3.35 -6.33; Ru 6.57 -3.36 0.02; Ru -5.87 -0.29 4.48; Ru 1.83 2.77 6.60; Ru -3.43 1.75 -6.34; Ru 1.00 -3.87 -6.32; Ru 3.60 0.73 6.59; Ru -1.66 3.80 -6.32; Ru -2.60 -2.85 6.60; Ru -3.48 1.75 6.59; Ru -4.07 4.83 4.48; Ru 5.67 -2.87 4.47; Ru 4.54 0.22 -6.33; Ru 3.65 2.78 -6.33; Ru -4.37 -0.80 6.61; Ru -5.79 3.80 -4.18; Ru 1.83 -4.38 6.61; Ru -4.32 -2.85 -6.31; Ru 0.06 4.82 6.60; Ru -5.19 -0.29 -6.31; Ru 6.32 -4.89 -2.05; Ru -0.83 -4.90 6.61; Ru -2.59 4.31 6.60; Ru 7.19 -3.38 2.41; Ru 0.37 0.22 -8.44; Ru 6.60 -3.36 -4.18; Ru 3.65 -4.38 -6.32; Ru 5.37 -1.32 6.61; Ru 5.42 -2.33 -6.31; Ru -1.38 -1.82 -8.41; Ru -6.97 4.83 -2.05; Ru 2.76 5.33 -6.34; Ru -4.32 4.30 -6.32; Ru -2.27 0.73 -8.45; Ru -0.52 0.72 8.75; Ru 1.28 -2.32 -8.45; Ru 4.48 -3.87 6.60; Ru -7.90 3.28 2.38; Ru 2.72 5.32 6.58; Ru -0.48 2.79 -8.45; Ru 1.25 -1.32 8.76; Ru 3.06 -0.29 -8.45; Ru 2.17 2.25 -8.45; Ru -6.09 2.26 -6.33; Ru -1.40 -1.83 8.78; Ru 2.14 1.25 8.74; Ru -6.14 1.24 6.60; Ru -6.73 4.29 4.47; Ru -5.25 3.79 6.61; Ru -3.17 0.22 8.76; Ru 0.36 3.28 8.75; Ru -4.02 -1.33 -8.45; Ru -2.29 2.77 8.76; Ru -8.43 4.31 0.06; Ru -0.48 -4.36 -8.45; Ru 0.36 -3.87 8.75; Ru -3.14 3.28 -8.45; Ru 3.90 -0.80 8.75; Ru 3.92 -2.85 -8.45; Ru -3.14 -3.87 -8.45; Ru 1.28 4.83 -8.45; Ru 4.82 1.75 -8.41; Ru 3.02 -3.36 8.76; Ru -4.91 1.25 -8.45; Ru -4.06 -2.33 8.75; Ru 7.43 -4.91 4.48; Ru 3.02 3.79 8.76; Ru 2.18 -4.91 -8.45; Ru -1.38 5.33 -8.41; Ru -2.29 -4.38 8.76; Ru 4.79 1.75 8.77; Ru 6.30 -4.89 -6.32; Ru 5.72 -0.78 -8.45; Ru 7.15 -3.36 6.61; Ru -4.94 2.26 8.76; Ru -8.44 4.31 -4.17; Ru -1.40 5.33 8.78; Ru -5.84 -0.29 8.75; Ru -6.97 4.83 -6.32; Ru 0.08 -1.30 -10.55; Ru -0.84 1.30 -10.52; Ru 1.84 0.66 -10.52; Ru -4.06 4.82 8.75; Ru -7.91 3.28 6.60; Ru 5.68 -2.85 8.75; Ru -2.57 -0.82 -10.55; Ru 0.99 0.22 10.88; Ru -5.82 3.80 -8.45; Ru -1.70 -0.30 10.88; Ru 1.05 3.30 -10.52; Ru 2.75 -1.82 -10.61; Ru 0.08 -2.33 10.88; Ru -0.81 2.25 10.88; Ru -1.66 -3.36 -10.55; Ru 6.57 -3.36 -8.45; Ru 1.05 -3.85 -10.52; Ru -3.45 1.75 -10.61; Ru 2.74 -1.83 10.84; Ru -1.66 3.80 -10.55; Ru 1.84 2.79 10.88; Ru 4.53 0.22 -10.55; Ru 3.62 2.76 -10.55; Ru 3.63 0.72 10.88; Ru -3.46 1.75 10.84; Ru -2.57 -2.85 10.88; Ru -5.15 -0.28 -10.52; Ru -4.35 -0.79 10.88; Ru -4.36 -2.91 -10.52; Ru -6.71 4.30 8.75; Ru 1.84 -4.36 10.88; Ru 0.08 4.83 10.88; Ru -0.81 -4.91 10.88; Ru -2.57 4.30 10.88; Ru 3.62 -4.40 -10.55; Ru 5.35 -2.28 -10.52; Ru -4.36 4.24 -10.52; Ru 2.75 5.33 -10.61; Ru 5.38 -1.33 10.88; Ru 2.73 5.33 10.84; Ru 4.50 -3.88 10.88; Ru -6.12 2.28 -10.55; Ru 7.45 -4.90 8.76; Ru -6.12 1.25 10.88; Ru -5.21 3.79 10.88; Ru -8.47 4.30 -8.45; Ru -0.48 0.66 -12.89; Ru 1.28 -1.30 -12.86; Ru -1.38 -1.82 -12.80; Ru 2.20 1.30 -12.89; Ru 6.28 -4.88 -10.55; Ru -3.17 0.22 -12.86; Ru 0.32 3.30 -12.89; Ru -2.26 2.76 -12.86; Ru 0.32 -3.85 -12.89; Ru 7.18 -3.36 10.88; Ru 3.93 -0.82 -12.86; Ru -7.04 4.87 -10.52; Ru 3.02 -3.36 -12.86; Ru -3.99 -2.28 -12.89; Ru 3.02 3.80 -12.86; Ru -2.26 -4.40 -12.86; Ru 4.81 1.75 -12.80; Ru -7.89 3.28 10.88; Ru -1.38 5.33 -12.80; Ru -4.92 2.28 -12.86; Ru -5.88 -0.28 -12.89; Ru -3.99 4.87 -12.89; Ru 5.72 -2.91 -12.89; Ru -6.67 4.24 -12.89; Ru 7.48 -4.88 -12.86"}, "run_times": ["relaxations with the learned potential PET-MAD, which propose the guest's sites, 3 runs (96 to 252 atoms): 72 to 1,060 s each on 16 vCPUs (AMD EPYC).", "r²SCAN relaxation, 4 runs (96 to 97 atoms): 79 to 187 s each on 8 vCPUs (AMD EPYC).", "r²SCAN single point, with a search for lower electronic states, in the DFT code, 2 runs (96 atoms): 659 to 835 s each on 8 vCPUs (AMD EPYC).", "PBEsol stresses of the perfect crystal, for its lattice, in the DFT code (2 atoms): 13 s on 16 vCPUs (AMD EPYC).", "PBEsol single point, with a search for lower electronic states, in the DFT code, 2 runs (96 atoms): 377 to 493 s each on 8 vCPUs (AMD EPYC).", "RPBE stresses of the perfect crystal, for its lattice, in the DFT code (2 atoms): 13 s on 16 vCPUs (AMD EPYC).", "RPBE single point, with a search for lower electronic states, in the DFT code, 2 runs (96 atoms): 423 to 478 s each on 8 vCPUs (AMD EPYC).", "r²SCAN relaxation, 10 runs (252 to 253 atoms): 498 to 1,347 s each on 16 vCPUs (AMD EPYC, AMD EPYC 9755, Intel Xeon).", "r²SCAN single point, with a search for lower electronic states, in the DFT code (252 atoms): 1,792 s on 32 vCPUs (AMD EPYC).", "r²SCAN single point, with a search for lower electronic states, in the DFT code, 9 runs (252 to 253 atoms): 82 to 151 s each on one H100.", "PBEsol single point, with a search for lower electronic states, in the DFT code, 3 runs (252 to 253 atoms): 50 to 63 s each on one H100.", "PBEsol single point, with a search for lower electronic states, in the DFT code, 2 runs (252 atoms): 55 to 60 s each on one H200.", "RPBE single point, with a search for lower electronic states, in the DFT code, 3 runs (252 to 253 atoms): 50 to 68 s each on one H100.", "RPBE single point, with a search for lower electronic states, in the DFT code, 2 runs (252 atoms): 56 to 65 s each on one H200.", "r²SCAN relaxation (252 atoms): 26 s on one H200.", "r²SCAN relaxation, 7 runs (252 to 253 atoms): 25 to 55 s each on one H100.", "r²SCAN single point, with a search for lower electronic states, in the DFT code (252 atoms): 132 s on one H200."]}